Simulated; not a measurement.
{"property": "segregation of a dopant, solute or vacancy to a planar fault", "host": "Ge", "host_structure": "hexagonal-diamond", "fault": "I3 (T2) stacking fault on (0 0 0 1)", "guest": "Se on a site of Ge, neutral", "series": ["Guests on sites of Ge at the I3 (T2) stacking fault on (0 0 0 1) in hexagonal-diamond Ge"], "definition": "A segregation energy is that of the cell with the guest at a site, less that with it at the reference, 11.9 Å from the fault's middle. A negative one means that the fault binds the guest. The record is for this charge alone, which needn't be the stable one.", "method": "r²SCAN in VASP 6.6.1, with plane waves and PAW, in a fixed periodic cell of 192 sites, in which the faults lie 26 Å apart and the guest 13.9 Å from its images. The learned potential PET-MAD, which knows no charge, relaxed 24 starts, with the guest or its neighbours pushed off each site. r²SCAN relaxed every atom, from each ideal site, and from six pushes of the guest or a neighbour, shaken and without symmetry. It took the PAW files Ge and Se, and our own optimiser moved the atoms. Any Bader charges are critic2's, on VASP's grid, and any moments are within the PAW spheres. The plane waves had a cutoff of 350 eV, with Gaussian smearing of 0.01 eV, and energies are taken to zero width. The k-mesh was 2×2×1, shifted off Γ. Each final structure was run with and without spin, unless it had closed shells and a gap of over 0.4 eV, and the lower state kept. HSE06 and PBEsol repeated the main sites as single points on r²SCAN's structures, at 350 and 350 eV. The structures were scaled by 1.004 for PBEsol, which brings the pure host to that functional's own volume. HSE06 began from r²SCAN's spin, at the one k-point (¼, ¼, ¼) and with a coarser grid for the orbitals, and its energies add r²SCAN's change from those to its own mesh and grid. There is no spin–orbit coupling, and no vibration or temperature. Neighbours are listed out to 2.99 Å, or to 1.22 times the nearest one's distance if that is more. The clean fault's and the perfect crystal's values are from smaller cells, with their own meshes and cutoffs.", "known_errors": "No segregation energy has been checked against a measurement. Wider or longer cells moved ten guests' energies by 0.003 eV (3%) on average, and at most by 0.019. A search with about three times the starts, and harder shakes, changed one of 32 cases drawn at random by over 0.01 eV: an interstitial H, by 0.08. None of those guests had a lone pair. Any checks and tests that are quoted were made in another program, our DFT code, on like cells. On 33 cases in semiconductors, the two programs' segregation energies differed on average by 0.005 eV (2%) in r²SCAN and 0.004 (2%) in HSE06, and at most by 0.04 of 1.5 eV.", "segregation_energy_on_the_site_nearest_the_fault's_middle_eV": {"r2SCAN": 0.119, "HSE06": 0.111, "PBEsol": 0.094}, "lowest_site_near_the_fault": {"height_ang": -2.07, "segregation_energy_eV": {"r2SCAN": 0.052, "HSE06": 0.04, "PBEsol": 0.047}}, "sites": [{"height_ang": -1.24, "segregation_energy_eV": {"r2SCAN": 0.119, "HSE06": 0.111, "PBEsol": 0.094}, "r2SCAN": {"without_the_guest": {"stacking": "hexagonal", "neighbours_ang": "3 Ge at 2.453, 1 Ge at 2.477"}, "neighbours_ang": "3 Ge at 2.611, 1 Ge at 2.670", "move_off_the_site_ang": 0.01, "bader_charge_e": -0.5, "gap_on_a_mesh_that_misses_the_band_edges_eV": 0.24}}, {"height_ang": -2.07, "segregation_energy_eV": {"r2SCAN": 0.052, "HSE06": 0.04, "PBEsol": 0.047}, "r2SCAN": {"without_the_guest": {"stacking": "cubic", "neighbours_ang": "4 Ge at 2.453"}, "neighbours_ang": "1 Ge at 2.598, 2 Ge at 2.633, 1 Ge at 2.638", "move_off_the_site_ang": 0.01, "bader_charge_e": -0.5, "gap_on_a_mesh_that_misses_the_band_edges_eV": 0.33}}, {"height_ang": -4.52, "segregation_energy_eV": {"r2SCAN": 0.079}, "r2SCAN": {"without_the_guest": {"stacking": "cubic", "neighbours_ang": "4 Ge at 2.453"}, "neighbours_ang": "1 Ge at 2.597, 3 Ge at 2.635", "move_off_the_site_ang": 0.01, "bader_charge_e": -0.5, "gap_on_a_mesh_that_misses_the_band_edges_eV": 0.3}}, {"height_ang": -5.35, "segregation_energy_eV": {"r2SCAN": 0.152}, "r2SCAN": {"without_the_guest": {"stacking": "hexagonal", "neighbours_ang": "3 Ge at 2.453, 1 Ge at 2.474"}, "neighbours_ang": "3 Ge at 2.612, 1 Ge at 2.652", "move_off_the_site_ang": 0.0, "bader_charge_e": -0.5, "gap_on_a_mesh_that_misses_the_band_edges_eV": 0.22}}, {"height_ang": -11.12, "segregation_energy_eV": {"r2SCAN": 0.0}, "r2SCAN": {"without_the_guest": {"stacking": "hexagonal", "neighbours_ang": "3 Ge at 2.454, 1 Ge at 2.472"}, "neighbours_ang": "2 Ge at 2.626, 2 Ge at 2.630", "move_off_the_site_ang": 0.01, "bader_charge_e": -0.5, "gap_on_a_mesh_that_misses_the_band_edges_eV": 0.29}}, {"height_ang": 11.95, "role": "the reference", "stands_at_eV": 0.0, "r2SCAN": {"without_the_guest": {"stacking": "hexagonal", "neighbours_ang": "3 Ge at 2.454, 1 Ge at 2.472"}, "neighbours_ang": "1 Ge at 2.623, 2 Ge at 2.630, 1 Ge at 2.635", "move_off_the_site_ang": 0.01, "bader_charge_e": -0.5, "gap_on_a_mesh_that_misses_the_band_edges_eV": 0.3}}], "change_in_the_fault's_energy_for_each_percent_of_those_sites_mJ_per_m2": {"about": "It's an estimate for dilute guests spread at random, with no segregation. One part sums the energies on the 8 atomic planes of Ge nearest the fault, and is uncertain by about 0.5, from the reference alone. The other is from the fault's own stress, as each per cent changes the lattice by +0.146%, taken as alike along all axes.", "r2SCAN": 8.0, "its_parts": {"from_the_sites": 9.3}}, "relaxation_volume_at_the_reference_from_the_cell's_pressure_r2SCAN_ang3": 10.0, "clean_fault_r2SCAN": {"energy_mJ_per_m2": -93.2, "expansion_along_the_normal_ang": -0.052, "volume_for_each_site_ang3": 22.84}, "perfect_crystal_r2SCAN": {"space_group": "P6_3/mmc (194)", "unstrained_cell_to_which_the_indices_refer": {"a_ang": 4.0, "b_ang": 4.0, "c_ang": 6.608, "alpha": 90.0, "beta": 90.0, "gamma": 120.0}, "bulk_modulus_at_fixed_shape_and_sites_GPa": 74, "unstrained_gap_on_its_own_denser_mesh_eV": 0.1}, "structures_r2SCAN": {"about": "The atoms are those nearest the guest, in Å from it, with z along the fault's normal.", "cell_ang": [[11.999, -6.927, 0.0], [0.0, 13.855, 0.0], [0.0, 0.0, 26.379]], "at_a_height_of_-1.24_ang": ["Se 0.000 0.000 0.000", "Ge -2.124 -1.226 -0.889", "Ge 0.004 2.455 -0.888", "Ge 2.130 -1.226 -0.888", "Ge 0.001 0.001 2.670", "Ge -1.997 -3.490 0.002", "Ge -4.021 0.015 0.002", "Ge -2.016 3.486 0.000", "Ge 2.012 -3.490 0.000", "Ge 2.028 3.481 -0.001", "Ge 4.030 0.015 -0.001", "Ge -1.999 -1.155 -3.323", "Ge 0.006 2.321 -3.321", "Ge 2.014 -1.156 -3.321", "Ge -2.022 -1.168 3.318", "Ge 0.005 2.341 3.316", "Ge 2.031 -1.167 3.315"], "at_the_reference": ["Se 0.000 0.000 0.000", "Ge -0.001 -0.001 2.623", "Ge 2.143 1.237 -0.886", "Ge -2.145 1.238 -0.886", "Ge 0.000 -2.481 -0.887", "Ge 2.002 3.493 0.009", "Ge 4.026 -0.014 0.009", "Ge -4.029 -0.014 0.008", "Ge -2.026 -3.485 0.008", "Ge -2.009 3.495 0.008", "Ge 2.023 -3.489 0.008", "Ge 2.019 1.165 3.316", "Ge -0.003 -2.339 3.314", "Ge -2.026 1.165 3.315", "Ge 2.019 1.165 -3.325", "Ge -2.028 1.167 -3.326", "Ge -0.003 -2.342 -3.326", "Ge -0.004 -0.004 -4.108"]}, "run_times": ["r²SCAN relaxation of the perfect crystal, in VASP (4 atoms): 275 s on 16 vCPUs (AMD EPYC).", "r²SCAN relaxation of a fault, with single points of it and of the perfect crystal, in VASP (16 atoms): 257 s on 32 vCPUs (AMD EPYC).", "a search of a guest's sites and forms on the learned potential PET-MAD (192 atoms): 102 s on 16 vCPUs (AMD EPYC).", "r²SCAN runs of the wide cell without a guest, in VASP, 2 runs (192 atoms): 535 to 2,757 s each on 32 vCPUs (AMD EPYC).", "r²SCAN relaxation and single point of a guest at one site, in VASP, 42 runs (192 atoms): 1,448 to 4,314 s each on 32 vCPUs (AMD EPYC, Intel Xeon).", "HSE06 single points on r²SCAN's structures, in VASP, 3 runs (192 atoms): 2,348 to 2,843 s each on 32 vCPUs (AMD EPYC).", "PBEsol search for the perfect crystal's volume, in VASP (4 atoms): 21 s on 16 vCPUs (AMD EPYC).", "PBEsol single points on r²SCAN's structures, in VASP, 3 runs (192 atoms): 1,205 to 1,435 s each on 32 vCPUs (AMD EPYC, Intel Xeon)."]}